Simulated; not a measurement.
{"reaction": "Ni(CH2CHCH2)2 + Si2H6 → Ni(CH2CHCH2)(SiH3) + SiH3CH2CHCH2", "what": "Silylation in the gas: CH2CHCH2 on Ni changes places with SiH3 on the Si of Si2H6.", "abbreviations": {"CH2CHCH2": "allyl"}, "about": "One reaction of two uncharged molecules in the gas. The first is a precursor for atomic layer or chemical vapour deposition, a fragment of one or the product of its earlier exchanges, and the other a co-reactant, etchant, by-product or radical that it may meet. Such reactions run where doses overlap, and are only analogues of those on a surface. The reaction was listed by rule, so the same pair may react faster in another way, and its molecules may never have been made. Each is taken as a monomer, though some, such as BH3 and many of Al's, dimerise. Formulas show which atoms are joined, and no multiple bonds.", "method": {"program": "PySCF 2.15.1, in Gaussian basis sets with density fitting. Elements beyond Kr have scalar-relativistic core potentials, and lighter ones no relativity.", "search": "The learned potential OrbMol-v2 searched each molecule's shapes, conformers and spins. It sought the path from random guesses with the bonds half made, and by drawing the free molecules together, and followed each saddle down on both sides. Isomers of one complex are taken to interconvert freely.", "structures": "The lowest few forms of each molecule and the lowest path's saddles were relaxed in ωB97X-D3(BJ), in def2-TZVP with def2-SVP on C and H. So were that path's intermediates, and the reactants' complex and the deepest one where the potential binds them by over 34 kJ/mol, in one whole spin. That functional also gave the harmonic vibrations (by finite differences), the dipoles, the Mayer bond orders and the Hirshfeld charges, whose free atoms are spherical, spin-restricted Hartree–Fock ones.", "energies": "Single points on those structures in def2-TZVPD, with no counterpoise correction. ωB97M-V is the main method, and each molecule has the spin that is lowest in it. Open shells are unrestricted, and so is a singlet saddle, pair's complex or molecule with a partly filled d shell, where ωB97X-D3(BJ) finds that lower. Those states were tested for stability only in that functional, from which the others start. The d⁰ molecules of Cr, Ru and Os were tested too, unless a doubt says otherwise, but are taken as open shells only where all four functionals prefer that by 8 kJ/mol or more, since exact exchange favours it. Other singlet molecules are restricted and untested. r²SCAN has no exact exchange, and usually puts barriers too low. Spin–orbit coupling is left out, but for the levels of free O, OH and halogen atoms, which are from separate first-order PBE0 runs in our DFT code.", "CCSD(T)": "On restricted Hartree–Fock orbitals with a frozen core, in def2-TZVPP, plus MP2's change on going to def2-QZVPP. It isn't extrapolated to a complete basis. Transition metals' outer s and p shells, and the d shells of Ga to Br and In to I, are correlated in these valence bases with no counterpoise correction, which overbinds their saddles and complexes (by up to 26 kJ/mol, or 39%, in a few tests in MP2).", "thermal_terms": "Ideal gases at 1 bar, of rigid rotors with unscaled harmonic vibrations, each in one conformer. The entropy of modes under about 100 cm⁻¹ is damped by Grimme's formula. All the methods share these terms.", "rates": "Transition-state theory from the free reactants over each saddle, with Eckart's tunnelling. That is in series with their meeting, as hard spheres 5 Å across, and with the products' parting, by detailed balance with such a meeting (or for a single product, with its falling apart at kT/h). They're forward rates, in the limit of high pressure, with any complex in a steady state. An error of 10 kJ/mol changes one eightfold at 300 °C. The shared entropies' error can be tenfold too, and isn't in the spread."}, "known_errors": ["Against measurements on small molecules, ωB97M-V missed three of our five marks. Its reaction enthalpies are off by 7 kJ/mol on average (8%) in 27 cases with no transition metal, which passed, and by 20 (24%) in 14 with one, which missed. Its 16 rates of abstraction are off threefold on average, which passed. Its 12 other rates are off twentyfold, and their changes between like cases by 106%, which missed. The worst are its only two of transition metals: Ti(NMe2)4 with NH3 is ten million times too slow, for no known reason, and Fe(CO)4 with H2, which changes spin, 20,000 times too fast. Its 20 activation energies are off by 7 kJ/mol (42%), which missed. In that order CCSD(T), which lacks that Ti case, is off by 6%, 16%, elevenfold, eightfold and 21%. Four more cases have no calculated rate. Nearly all the rates are of silanes and germanes, and none is of Mo, W, Ru, Rh or Ir, nor of an exchange between centres, a silylation, an addition to an oxo or a transfer of O.", "In 47 random cases with a rate, most of them small, a separate search from other random starts gave one over ten times higher in 1 (2%), by 300,000 times, and over ten times lower in 2.", "DFT refines only the potential's lowest saddle for a stage, unless that fails. "], "molecules": {"Ni(CH2CHCH2)2": {"spin": "singlet", "reacting_bonds": ["Ni–C 1.97 Å, order 0.49; summed over that group's 3 donor atoms, 1.75"], "charges_e": ["Ni +0.10"], "dipole_D": 0.0, "symmetry_number": 2}, "Si2H6": {"spin": "singlet", "reacting_bonds": ["Si–Si 2.33 Å, order 0.95"], "charges_e": ["Si +0.20"], "dipole_D": 0.0, "symmetry_number": 6}, "Ni(CH2CHCH2)(SiH3)": {"search": "This form is from a further search, which started from a like molecule's form. It's 14 kJ/mol under the first search's in ωB97M-V, from which the path was sought.", "spin": "singlet", "reacting_bonds": ["Ni–Si 2.10 Å, order 0.93"], "charges_e": ["Ni -0.01"], "dipole_D": 1.17, "symmetry_number": 1}, "SiH3CH2CHCH2": {"spin": "singlet", "reacting_bonds": ["Si–C 1.88 Å, order 1.03"], "charges_e": ["Si +0.31"], "dipole_D": 0.57, "symmetry_number": 1}}, "reaction_enthalpy_at_298_K_kJ_mol": {"ωB97M-V": 74.4, "PW6B95-D3(BJ)": 82.3, "PBE0-D3(BJ)": 86.3, "r²SCAN-D4": 89.3, "CCSD(T)": 89.8, "range": "15.4 kJ/mol, 18% of their mean size", "signs": "agree"}, "of_which_zero_point_kJ_mol": -1.6, "reaction_entropy_at_298_K_J_mol_K": 45.6, "ωB97M-V_reaction_free_energy_at_1_bar_kJ_mol": {"100 °C": 57.7, "200 °C": 53.6, "300 °C": 49.6, "400 °C": 45.8}, "paths": [{"whole_spin": "singlet", "tries": 112, "path": "The lowest found. A lower one may exist.", "stages": [{"saddle_between": "the reactants' complex and the products' complex, by descents on the potential, whose saddle is like this one", "imaginary_mode_cm-1": "161i", "enthalpy_over_the_free_reactants_at_298_K_kJ_mol": {"ωB97M-V": 8.6, "PW6B95-D3(BJ)": 16.9, "PBE0-D3(BJ)": 12.8, "r²SCAN-D4": 1.4, "range": "15.5 kJ/mol, 156% of their mean size", "signs": "too near zero to tell"}, "of_which_zero_point_kJ_mol": 12.8, "entropy_at_298_K_J_mol_K": -176.3, "parting": ["Ni–C 1.99 Å, order 0.49; summed over that group's 3 donor atoms, 1.31", "Si–Si 3.26 Å, order 0.07"], "forming": ["Ni–Si 2.23 Å, order 0.72", "Si–C 2.11 Å, order 0.71"], "other_bonds_between_the_two": ["Ni–Si 2.36 Å, order 0.45", "C–Si 2.54 Å, order 0.32"], "charge_on_the_first_reactants_atoms_e": 0.11, "structure_Å": "Ni 0.00 0.00 0.00; C 0.16 1.87 -1.07; H 0.99 1.88 -1.78; H -0.56 2.67 -1.29; C 0.59 1.87 0.35; H -0.05 2.38 1.08; C 1.70 1.17 0.77; H 2.51 0.93 0.08; H 1.95 1.13 1.83; C -0.35 -1.88 0.49; H -0.44 -2.72 -0.21; H 0.26 -2.11 1.37; C -1.54 -1.08 0.68; H -2.38 -1.21 -0.02; C -1.51 0.02 1.52; H -2.35 0.72 1.53; H -0.83 0.05 2.38; Si 1.50 -1.21 -1.12; H 2.50 -1.90 -0.27; H 2.29 -0.25 -1.96; H 0.99 -2.23 -2.09; Si -1.14 0.49 -2.01; H -1.32 -0.96 -2.29; H -0.78 1.05 -3.34; H -2.48 1.02 -1.65"}]}], "rates": {"°C": [100, 200, 300, 400], "log10_rate_constant_cm3_per_molecule_and_s": {"ωB97M-V": [-17.6, -16.5, -16.1, -15.9], "PW6B95-D3(BJ)": [-18.7, -17.4, -16.9, -16.5], "PBE0-D3(BJ)": [-19.2, -17.1, -16.5, -16.2], "r²SCAN-D4": [-19.7, -17.0, -15.7, -15.4], "range": [2.1, 0.9, 1.2, 1.1]}, "ωB97M-V_log10_chance_per_collision": [-8.2, -7.0, -6.8, -6.6], "ωB97M-V_limited_at_300_°C_by": "a saddle", "ωB97M-V_tunnelling_factor_at_the_highest_saddle": [1.0, 1.0, 1.0, 1.0]}, "doubts": ["Some of these results are doubtful; see the notes after them."], "notes_on_the_results": {"doubts": ["CCSD(T) is unsure for Ni(CH2CHCH2)2, whose T1 diagnostic is 0.046.", "CCSD(T) is unsure for Ni(CH2CHCH2)(SiH3), whose T1 diagnostic is 0.055.", "Its highest saddle lies below the free reactants in electronic energy, where transition-state theory overstates the rate. No barrier was sought on the way into the complex before it.", "In the product an atom bridges the metal and a Si (Si–H 1.69 Å, order 0.55), which its formula doesn't show."]}, "run_times": ["search over shapes, conformers and spins, with the learned potential OrbMol-v2, 4 runs (8 to 17 atoms): 16 to 80 s each on 4 vCPUs (AMD EPYC, Intel Xeon).", "ωB97X-D3(BJ) relaxations and vibrations, and single points in four functionals, in PySCF, 2 runs (13 to 17 atoms): 743 to 787 s each on 8 vCPUs (AMD EPYC, Intel Xeon).", "ωB97X-D3(BJ) relaxations and vibrations, and single points in four functionals, in PySCF, 2 runs (8 to 12 atoms): 60 to 223 s each on 4 vCPUs (AMD EPYC, Intel Xeon).", "search for a reaction's path, with the learned potential OrbMol-v2 (25 atoms): 1,446 s on 16 vCPUs (AMD EPYC).", "ωB97X-D3(BJ) saddle search and vibrations, and single points in four functionals, in PySCF (25 atoms): 2,319 s on 8 vCPUs (Intel Xeon).", "ωB97X-D3(BJ) relaxation of a complex, its vibrations, and single points in four functionals, in PySCF, 2 runs (25 atoms): 2,539 to 2,711 s each on 8 vCPUs (Intel Xeon).", "CCSD(T) in a triple-zeta basis, and MP2 in that and a quadruple-zeta one, in PySCF (17 atoms): 2,393 s on 32 vCPUs (AMD EPYC).", "CCSD(T) in a triple-zeta basis, and MP2 in that and a quadruple-zeta one, in PySCF (8 atoms): 59 s on 4 vCPUs (AMD EPYC).", "ωB97X-D3(BJ) relaxations and vibrations, and single points in four functionals, in PySCF (13 atoms): 292 s on 16 vCPUs (Intel Xeon).", "CCSD(T) in a triple-zeta basis, and MP2 in that and a quadruple-zeta one, in PySCF (13 atoms): 1,294 s on 16 vCPUs (Intel Xeon).", "CCSD(T) in a triple-zeta basis, and MP2 in that and a quadruple-zeta one, in PySCF (12 atoms): 267 s on 8 vCPUs (AMD EPYC)."]}